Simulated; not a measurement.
{"formula": "BaY5Bi6", "space_group": "C2/m", "property": "orbital make-up of the electronic states", "method": {"name": "r²SCAN+rVV10, with Löwdin's projections of the states", "program": "our DFT code", "known_error": "In our tests on 61 crystals, our DFT code and VASP agreed within 0.05 eV on a centre and 1 point on a share nine times in ten, but another choice of orbitals often changes a share by 10 to 60% of itself, and typically moves a centre by 0.1 eV, or by 0.3 for an early metal's d and 0.7 for a metal's p."}, "notes": ["Our DFT code projects the states on free atoms' orbitals, made orthogonal by Löwdin's method, and our own script averages over energy, so counts and shares are approximate.", "A shell's centre is the mean energy of the middle 80% of its filled states, over all its element's atoms, and its marks are the means around their 10% and 90% points. Its count includes its share of the bonds, so a formally empty shell has one too.", "Energies are from the Fermi level, and states are counted down to −17 eV. A shell may have gaps between its marks, so its centre is a mean and needn't be a level. Weight in a distant band can pull a mark far out, and the centre too.", "Densities of states are of both spins, and are converged to about 5%, except beside narrow peaks and in dips. Those at the Fermi level are averaged over about 0.1 eV, so beside a steep edge they take in its tail.", "The rest of the states lies in shells that aren't named, such as most elements' outer s, or in no orbital, as between the atoms. Most metals' empty p shells aren't projected on, so their neighbours' counts and shares take in part of that weight.", "The empty d shell of Ba is projected on for the shares, and not for the counts.", "The d shells of Ba and Y are wide enough to take in part of the neighbours' states, so their weight in the filled states and at the Fermi level can be too high.", "These states are calculated without spin–orbit coupling, which would split Ba 5p and Bi 6p."], "values": {"filled_shells": {"Ba 5p": {"electrons_per_atom": 6.0, "centre_eV": -12.98, "lower_mark_eV": -13.0, "upper_mark_eV": -11.6}, "Y 4d": {"electrons_per_atom": 1.9, "centre_eV": null, "lower_mark_eV": null, "upper_mark_eV": -0.6}, "Bi 6s": {"electrons_per_atom": 1.7, "centre_eV": -10.11, "lower_mark_eV": -10.6, "upper_mark_eV": -9.6}, "Bi 6p": {"electrons_per_atom": 4.0, "centre_eV": -1.58, "lower_mark_eV": -2.9, "upper_mark_eV": -0.5}}, "states_at_the_fermi_level_per_eV_per_atom": 0.23, "mean_states_per_eV_per_atom_in_ranges_from_the_fermi_level": {"−1.5 to 0 eV": 1.06, "−0.3 to 0 eV": 0.44, "0 to 0.3 eV": 0.16, "0 to 1.5 eV": 0.16}, "shares_at_the_fermi_level_percent": {"Bi 6p": 66, "Y 4d": 26, "Ba 5d": 5, "the rest": 2}, "states_at_the_fermi_level_per_eV_per_atom_of_its_element": {"Ba 5d": 0.15, "Y 4d": 0.14, "Bi 6s": 0.002, "Bi 6p": 0.3}}, "structure": {"cell": {"a": 7.86, "b": 13.627, "c": 7.871, "beta": 109.64}, "sites": [["Ba", "2a", 0, 0, 0], ["Y", "2d", 0, 0.5, 0.5], ["Y", "4g", 0, 0.3313, 0], ["Y", "4h", 0, 0.1597, 0.5], ["Bi", "4i", 0.2657, 0, 0.7443], ["Bi", "8j", 0.2369, 0.3246, 0.7383]], "relaxed_in": "r²SCAN+rVV10", "starting_structure": "a guess, made by putting other elements into a known structure and scaling its cell"}, "ground_state": {"method": "r²SCAN+rVV10", "program": "our DFT code", "energy_above_hull_meV_per_atom": 57, "magnetic_order": "none"}, "notes_on_the_results": {"notes": ["Part of Y 4d lies far down, among the s bands, which pull its lower mark down to −7.4 eV, and can pull its centre too, which comes out at −1.73 eV, so neither is given as a value.", "Within 1.5 eV of the Fermi level the density of states, per eV and atom and averaged over about 0.1 eV, is highest (1.81) at −1.20 eV. It stays above half of that from −1.68 to −0.68 eV, which reaches beyond those 1.5 eV. Within 1.5 eV of the Fermi level it is lowest (0.078) at +0.50 eV."]}, "run_times": {"this_property": ["Our DFT code, r²SCAN+rVV10 single point with density of states, 2 runs (12 atoms, 180 k-points, 900-point k-mesh for the density of states): 66 to 72 s each on 16 vCPUs (AMD EPYC).", "Of these, the runs added for the analysis of the shells (methods run: r²SCAN+rVV10) used 18 vCPU-minutes.", "Of these, the runs added for the analysis of the Fermi level (methods run: r²SCAN+rVV10) used 19 vCPU-minutes.", "A calculation may also rest on runs that weren't added for it."]}}